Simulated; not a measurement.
{"formula": "LaMgNiGe2", "space_group": "P4/nmm", "property": "plasma frequency and Fermi velocity", "method": {"name": "r²SCAN", "program": "The DFT code and BoltzTraP2 26.3.1", "known_error": "In our tests on 28 metals, its plasma frequencies missed the measured ones by 13% in the median and were mostly too high, most of all in the magnets Fe and FeSn, at 1.7 and 2.6 times the measured."}, "notes": ["BoltzTraP2 interpolated the bands from 660 irreducible k-points. The sums over the Fermi surface are at 300 K, without spin–orbit coupling. The plasma frequency is Drude's, unscreened. All electrons are taken to have one mean free path λ, which isn't calculated. Correlations that make electrons heavier are left out."], "values": {"plasma_frequency_eV": 3.7, "rms_fermi_velocity_1e5_m_per_s": 5.58, "resistivity_times_mean_free_path_1e-16_ohm_m2": 21.6, "lowest_plasma_frequency_eV": 1.78, "highest_plasma_frequency_eV": 4.36, "resistivity_times_mean_free_path_along_best_axis_1e-16_ohm_m2": 16.0, "resistivity_times_mean_free_path_along_worst_axis_1e-16_ohm_m2": 73.6}, "structure": {"origin_choice": 2, "cell": {"a": 4.318, "c": 10.513}, "sites": [["La", "2c", 0.25, 0.25, 0.2787], ["Mg", "2a", 0.75, 0.25, 0], ["Ni", "2c", 0.25, 0.25, 0.6062], ["Ge", "2b", 0.75, 0.25, 0.5], ["Ge", "2c", 0.25, 0.25, 0.8345]], "relaxed_in": "r²SCAN", "starting_structure": "a guess, made by putting other elements into another crystal's structure, and relaxing or resizing it with learned potentials"}, "ground_state": {"method": "r²SCAN", "program": "dft", "energy_above_hull_meV_per_atom": 0, "magnetic_order": "none"}, "notes_on_the_results": {"notes": ["The plasma frequency is 4.36 eV in the ab plane and 1.78 along c, with a root mean square of 3.70. On their own k-mesh, these sums have 0.33 states per eV and atom at the Fermi level.", "The resistivity times λ is 16.0 × 10⁻¹⁶ Ω m² in the ab plane and 73.6 along c, with a harmonic mean of 21.6."]}, "run_times": {"this_property": ["r²SCAN single point with band energies (10 atoms, 256 k-points, bands at 50 k-points): 23 s on 4 vCPUs (AMD EPYC).", "r²SCAN single point with band energies, 6 runs (10 atoms, 256 k-points): from 11 s (bands at 115 k-points) to 21 s (bands at 660 k-points) on 16 vCPUs (AMD EPYC), summing to 93 s.", "BoltzTraP2, band interpolation and Boltzmann transport, 4 runs (10 atoms, 5 bands): from 4 s (50 irreducible k-points) to 8 s (660 irreducible k-points) on 4 vCPUs (AMD EPYC), summing to 22 s.", "Together these used 28 vCPU-minutes."]}}